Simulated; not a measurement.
{"title": "The binding of Ti–C pairs in RuAl", "host": {"structure": "CsCl type", "space_group": "Pm-3m (221)", "sites_in_the_supercell": 108, "its_shortest_side_Å": 12.7}, "method": "Plane-wave PAW DFT in VASP 6.6.1, at 0 K and with no zero-point energy, in one periodic supercell of the ideal crystal. The learned potential PET-MAD proposed starts, and r²SCAN relaxed them. PBEsol and RPBE are single points on those structures, scaled to each one's own volume, and might themselves prefer others. All three share r²SCAN's corrections for a denser k-mesh and for elastic images. Relaxations were at a fixed lattice, at 420 eV on a 2×2×2 Γ-centred mesh. The pairs' began shaken, and any symmetry that they nearly ended with was then made exact. The guests' values are from final single points at 500 eV, on a 4×4×4 Γ-centred mesh, with Gaussian smearing of 0.2 eV extrapolated to none. The denser mesh is 5×5×5 Γ-centred, with r²SCAN's density held, so VASP warns of its stress and forces, which aren't used. The potential relaxed 34 placings of the pair, and r²SCAN 3 of those: the nearest few, and the potential's lowest. So a lower form, or a bound one further apart, can have been missed. Sites are compared without the correction for images, in the limit where the host is rich in Ru, and another composition can favour another site. Alone, Ti was first relaxed without spin, and then given a starting moment in the final point. No lone moment over 0.15 μB lasted, and the pairs ran without spin. A run with spin began with a few cycles of PBEsol+U, which aren't meant to converge, so that its moments started full. No value has a U.", "definitions": "A binding energy is the total energy of the two lone guests' cells, less that of the pair's cell and the perfect one, so it's positive where they attract. It's corrected for each cell's elastic energy with its periodic images, by point dipoles in an anisotropic continuum, from r²SCAN's stresses and stiffness in all three methods. Each guest is on the site that r²SCAN found lowest for it alone, of those listed as tried, and may shift in a pair. Only the lowest place of each sort is given, and another, such as a second kind of void, can lie within 0.03 eV. The host lacks only the atoms that the guests replace. No further vacancy, antisite or third guest takes part, and nothing precipitates, though any of those may lie far lower. Spins are collinear, with no spin–orbit coupling. A relaxation volume is that by which the free crystal would swell, and a moment is that in the atom's own sphere. A guest's neighbours are the host's atoms up to 0.35 Å beyond its nearest. A lone guest's offset of under 0.1 Å from its site may only be left from a shaken start.", "lab_check": "Pairs in compounds haven't been checked against measurements.", "known_errors": "The cell's size is probably the largest error. Going from 108 to 256 atoms moved r²SCAN's binding energy of the closest pair by 0.004 eV (2%) for Al–Al in Cu and 0.005 (10%) for Cu–Cu in Al, but by 0.08 (48%) for Ti–O in Al, whose greatest fell by 0.06 (60%). So one of under about 0.1 eV may be the cell's, even where the methods agree. Relaxing at the coarser settings can leave 0.02 eV, which is 20% of a weak binding of 0.1 eV. In five cases, denser meshes moved r²SCAN's by up to 0.024 eV (at most 14% of a case's largest), and the other two methods', with the shared correction, by up to 0.04 (at most 42%). In two, a higher cutoff with harder datasets moved them by up to 0.008 eV (5%). Those tests moved a lone guest's relaxation volume by up to 1.3 Å³ (20%). A harder search with the same potential, from another seed, found no lower pair in 6 of 6 cases. All these tests were in Al or Cu, but for one of the self-consistent mesh in Mo. Halving the smearing moves a binding energy by 0.005 eV on average (5% of a weak one), and by up to 0.025. No second code has repeated these values.", "host's_volume_per_atom_Å³": {"r²SCAN": 13.27, "PBEsol": 13.19, "RPBE": 13.78}, "lone_guests_in_r²SCAN": {"Ti": {"site": "in place of Al", "other_sites_tried_eV_above_it": {"in place of Ru": 2.06}, "neighbours_Å": "8 Ru at 2.61", "off_its_site_Å": 0.0, "Bader_charge": 1.47, "moment_μB": 0.0, "relaxation_volume_Å³": 2.4, "principal_elastic_dipoles_eV": [3.4, 3.4, 3.4]}, "C": {"site": "between the sites", "other_sites_tried_eV_above_it": {"off-centre in a vacancy of Al": 1.33, "off-centre in a vacancy of Ru": 1.78}, "neighbours_Å": "2 Al at 1.93, 4 Ru at 2.02", "Bader_charge": -1.53, "relaxation_volume_Å³": 8.6, "principal_elastic_dipoles_eV": [8.6, 8.6, 18.6]}}, "pairs": [{"distance_Å": 1.98, "binding_energy_eV": {"r²SCAN": -0.033, "PBEsol": 0.083, "RPBE": 0.045}, "of_which_the_corrections_eV": {"for_images": 0.017, "to_the_densest_mesh": 0.009}, "r²SCAN": {"shared_neighbours": 0, "change_in_relaxation_volume_Å³": 0.5, "host's_largest_move_Å": 0.44, "Ti": {"neighbours_Å": "4 Ru at 2.44, 1 Al at 2.66", "off_its_site_Å": 0.47, "Bader_charge": 1.41}, "C": {"neighbours_Å": "1 Al at 1.91, 4 Ru at 2.04", "Bader_charge": -1.33}}}, {"distance_Å": 3.39, "binding_energy_eV": {"r²SCAN": -0.007, "PBEsol": -0.01, "RPBE": -0.008}, "of_which_the_corrections_eV": {"for_images": 0.014, "to_the_densest_mesh": 0.005}, "r²SCAN": {"shared_neighbours": 2, "change_in_relaxation_volume_Å³": 0.0, "host's_largest_move_Å": 0.44, "Ti": {"neighbours_Å": "2 Ru at 2.57, 2 Ru at 2.60, 2 Ru at 2.63, 2 Ru at 2.65", "off_its_site_Å": 0.05, "Bader_charge": 1.47}, "C": {"neighbours_Å": "2 Al at 1.93, 2 Ru at 2.02, 2 Ru at 2.03", "Bader_charge": -1.54}}}, {"distance_Å": 4.52, "binding_energy_eV": {"r²SCAN": -0.03, "PBEsol": -0.026, "RPBE": -0.023}, "of_which_the_corrections_eV": {"for_images": 0.015, "to_the_densest_mesh": 0.007}, "r²SCAN": {"shared_neighbours": 1, "change_in_relaxation_volume_Å³": 0.1, "host's_largest_move_Å": 0.44, "Ti": {"neighbours_Å": "1 Ru at 2.58, 5 Ru at 2.60, 1 Ru at 2.61, 1 Ru at 2.69", "off_its_site_Å": 0.02, "Bader_charge": 1.46}, "C": {"neighbours_Å": "1 Al at 1.92, 1 Al at 1.93, 3 Ru at 2.02, 1 Ru at 2.04", "Bader_charge": -1.53}}}], "greatest_binding_energy_of_these_eV": {"r²SCAN": -0.007, "PBEsol": 0.083, "RPBE": 0.045}, "the_methods'_agreement": {"the_closest_form": "repels in r²SCAN; attracts in PBEsol and RPBE", "each_method's_lowest_form": "is within 0.02 eV of no binding in r²SCAN; attracts in PBEsol and RPBE", "methods_that_prefer_another_form_than_r²SCAN's_by_over_0.02_eV": ["PBEsol", "RPBE"]}, "atoms_near_r²SCAN's_lowest_pair_Å": "Ti 0.00 0.00 0.00; C 0.00 -1.53 -3.02; Al 0.00 -3.46 -3.02; Al 0.00 0.39 -3.02; Ru 1.43 -1.53 -4.45; Ru -1.43 -1.53 -4.45; Ru -1.44 -1.55 -1.59; Ru 1.44 -1.55 -1.59; Ru -1.51 1.46 1.47; Ru 1.51 1.46 1.47; Ru -1.50 -1.55 1.44; Ru 1.50 -1.55 1.44; Ru 1.54 1.51 -1.50; Ru -1.54 1.51 -1.50; Al 0.00 -0.05 2.94; Al 0.00 2.96 -0.02; Al 2.98 -0.04 -0.03; Al -2.98 -0.04 -0.03; Al 0.00 -3.05 -0.03; Al 0.00 -3.06 -6.01; Al 0.00 0.00 -6.00; Al 2.99 -0.01 -3.02; Al -2.99 -0.01 -3.02; Al 2.99 -3.07 -3.02; Al -2.99 -3.07 -3.02", "run_times": ["a reference's energy against its size, by r²SCAN in VASP, 3 runs (2 to 4 atoms): 88 to 187 s each on 32 vCPUs (AMD EPYC).", "a reference's energy against its size, by PBEsol in VASP (2 atoms): 73 s on 32 vCPUs (AMD EPYC).", "a reference's energy against its size, by RPBE in VASP (2 atoms): 58 s on 32 vCPUs (Intel Xeon).", "a relaxation by r²SCAN at the quick settings, in VASP, 13 runs (108 to 109 atoms): 2,196 to 6,260 s each on 32 vCPUs (AMD EPYC, Intel Xeon).", "the strained host, for its stiffness, by r²SCAN in VASP, 6 runs (2 atoms): 704 to 907 s each on 32 vCPUs (AMD EPYC, Intel Xeon).", "tests of the perfect cell for a distortion and a moment, by r²SCAN in VASP (108 atoms): 12,940 s on 32 vCPUs (AMD EPYC).", "a single point by r²SCAN at the final settings, and on a denser mesh with its density held, in VASP, 9 runs (108 to 109 atoms): 2,471 to 17,524 s each on 32 vCPUs (AMD EPYC, Intel Xeon).", "a search with the learned potential PET-MAD, 9 runs: 24 to 150 s each on 8 vCPUs (AMD EPYC, Intel Xeon).", "a single point by PBEsol at the final settings, in VASP, 6 runs (108 to 109 atoms): 596 to 3,012 s each on 32 vCPUs (AMD EPYC).", "a single point by RPBE at the final settings, in VASP, 6 runs (108 to 109 atoms): 871 to 4,988 s each on 32 vCPUs (AMD EPYC)."]}